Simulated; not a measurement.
{"material": "C2/m CuAl(10-1) on Cmc2₁ Cs₂S₃(110)", "family": "metals on semiconductors and insulators", "design": {"substrate": "Cs2S3", "film": "CuAl", "fit": 1}, "method": "One abrupt interface between two stoichiometric slabs in vacuum, at 0 K, with the film strained to the substrate. Indices are on the axes of each space group's standard setting. Each crystal was relaxed beforehand in r²SCAN+rVV10 in VASP. The learned potential PET-MAD ranked its faces and endings, and with D3 chose the arrangement, and but for magnetic metals and some other magnets set the film's thinning and inner displacements and each slab's far face, which DFT holds as they are. r²SCAN+rVV10 in our DFT code (PAW, 480 eV, dipole correction) relaxed up to 6 Å on each side of the interface, and the same atoms of each slab alone, for up to three pairs of endings. The values are those of the pair with the highest work of separation less the cost of its two cuts, which is the potential's less what the bare slabs gain in DFT. Band edges are those of the unstrained bulk crystals in HSE06, plus any spin–orbit shift from r²SCAN in VASP, lined up by the atoms' potentials in each slab's middle, and followed to the interface along any field there.", "check_against_measurements": {"summary": "The barriers were compared with published measurements on 249 pairs, whatever face was measured and with a pair's two barriers related by its measured gap, and were 0.45 eV off for electrons and 0.53 for holes (root mean square), with the largest misses on wide gaps. Their differences between two substrates under one metal beat predicting none, though for electrons only narrowly without the gaps of over 5 eV, but those between two metals on one substrate didn't: they were 0.44 eV off against 0.38, though 70% of those measured at 0.2 eV or more had the right sign. The works were compared with those of 62 pairs, mostly from liquid drops on ceramics or glass and then raised by 28% (the median by which the solid metals' calculated surface energies exceed their liquids' measured surface tensions), and were 0.76 J/m² too high on average, most of all on nitrides, SiC and diamond, and their differences were worse than predicting none (1.04 against 0.54 J/m²). The dipole is unchecked. Where two metals' barriers were calculated to differ by 0.65 eV or more, the measured difference was typically a third of that, so a ranking of metals is the calculation's, and may not hold in real contacts. The 25 electron barriers that were calculated at 0.6 eV or less, with 1.5 eV or more for holes, were 0.5 eV too low on average. About a fifth of the library was added after this comparison: most of its magnets, ordered alloys and semimetals, every crystal of over 24 atoms, and those with Pr, Nd or a noble gas. Eleven electron barriers with those metals, seven of them Cr's, were then 0.77 eV off, or 0.43 without Cr on BN, which was 2.2 eV too low. Three more were stopped unfinished.", "properties": {"electron barrier": {"bar": "missed, with an error in a change of substrate of 0.63 eV, against a bar of 0.40 and 1.31 for predicting no change", "least_change_taken_as_resolved": "0.65 eV"}, "hole barrier": {"bar": "missed, with an error in a change of substrate of 0.80 eV, against a bar of 0.40 and 1.71 for predicting no change", "least_change_taken_as_resolved": "0.8 eV"}}, "failed": {"a barrier's change between two metals on one substrate": "an error of 0.44 eV, against a bar of 0.40 and 0.38 for predicting no change", "work of separation": "an error in a change of 1.04 J/m², against a bar of 0.45 and 0.54 for predicting no change"}}, "known_limit": "Against measurements of liquid metals on crystals with a gap, this method's works of separation did worse than predicting no change. They are those of ideal, clean faces, and can be many times the measured ones, above all on diamond, SiC and nitrides.", "warnings": ["Nothing tests how far the two crystals would react in time, or whether this interface could be grown. Other faces, endings or oxygen contents can give very different values."], "caution": "Some of these results are doubtful; see the notes after them.", "substrate": {"formula": "Cs2S3", "space_group": "Cmc2_1", "lattice_lengths_A": [7.67, 10.953, 7.985], "face": "(110)", "cells_in_the_ending": 1, "outer_planes_before_relaxing": "CsS, S at 1.4 Å, Cs at 2.1 Å, S at 2.4 Å", "on_the_relaxed_bare_face": "each element's outermost atom lies at a depth of 0.0 Å for Cs and 0.0 Å for S", "hse06_gap_eV": 2.42, "r2scan_rvv10_gap_without_spin_orbit_coupling_eV": 1.62, "spin_orbit_coupling_included": true, "bare_ionisation_energy_eV": 3.89, "bare_electron_affinity_eV": 1.47}, "film": {"formula": "CuAl", "space_group": "C2/m", "lattice_lengths_A": [11.932, 4.062, 6.834], "face": "(10-1)", "cells_in_the_ending": 1, "outer_planes_before_relaxing": "Al, CuAl at 0.9 Å, Al at 1.3 Å, Cu₃Al at 2.1 Å", "on_the_relaxed_bare_face": "each element's outermost atom lies at a depth of 0.0 Å for Al and 0.9 Å for Cu", "note": "The lattice lengths are the unstrained crystal's, and the bare levels the strained film's.", "bare_work_function_eV": 4.36}, "fit": "4 cells of CuAl(10-1) on 3 of Cs₂S₃(110), with [010] along [001], in 160.2 Å² and 250 atoms; the film is strained by +2.4% and −1.7% in the plane and −0.3% along its normal", "values": {"electron_barrier_eV": 1.87, "hole_barrier_eV": 0.54, "work_of_separation_J_per_m2": 0.85, "shortest_distance_across_A": 2.24, "interface_dipole_eV": 1.01}, "standard_errors": {}, "definitions": {"electron_barrier_eV": "The substrate's conduction edge less the Fermi level.", "hole_barrier_eV": "The Fermi level less the substrate's valence edge.", "work_of_separation_J_per_m2": "The energy to part the interface into two relaxed slabs, with the film still strained.", "shortest_distance_across_A": "The shortest distance between an atom of the substrate and one of the film.", "interface_dipole_eV": "How far joining raises the film's levels against the substrate's, from where a common vacuum level puts them."}, "search": ["the learned potential PET-MAD, with D3's dispersion, relaxed 96 placings of 3 pairs of endings, and has a work of separation of 0.93 J/m² for this one", "Cs₂S₃ ends, before relaxing and in one cell of its face, in CsS, S at 1.4 Å, Cs at 2.1 Å, S at 2.4 Å", "CuAl ends, before relaxing and in one cell of its face, in Al, CuAl at 0.9 Å, Al at 1.3 Å, Cu₃Al at 2.1 Å"], "other_endings": ["in the same DFT with CuAl ending in Cu, Al at 0.3 Å, Cu₃Al at 1.1 Å, Al at 1.9 Å, which ranks 0.06 J/m² behind: electron barrier 1.33 eV, hole barrier 1.09 eV, dipole +1.57 eV and work of separation 0.80 J/m², with a bare work function of 4.37 eV for CuAl and Cu–S nearest across (its joined cell's furthest atom, of S, moved 2.41 Å; less sure, for a rearranged joined cell and the start of a reaction or of mixing)", "in the same DFT with CuAl ending in CuAl, Al at 0.5 Å, Cu₃Al at 1.3 Å, Al at 2.1 Å, which ranks 0.18 J/m² behind: electron barrier 1.63 eV, hole barrier 0.78 eV, dipole +1.42 eV and work of separation 0.64 J/m², with a bare work function of 4.53 eV for CuAl and Al–S nearest across (its joined cell's furthest atom, of S, moved 0.88 Å; less sure, for the start of a reaction or of mixing)"], "bonding": "shortest distance across 2.24 Å (Cu–S, the film's atom first); contacts within 1.17 times their covalent radii and 0.7 Å of both atoms' shortest: Cu–S 0.6 per nm² at 2.24 Å, Al–S 4.4 per nm² at 2.24–2.49 Å, Cu–Cs 1.9 per nm² at 3.31–4.25 Å, Al–Cs 3.1 per nm² at 3.66–4.24 Å", "structure": {"cell_A": [[0.0, 7.985, 0.0], [-20.057, 0.0, 0.0], [0.0, 0.0, 46.08]], "symbols": "Cs S S Cs S S Cs S S Cs Cs S S Cs S S Cs S S Cs Cs S S Cs S S Cs S S Cs Cs S S Cs S S Cs S S Cs Cs S S Cs S S Cs S S Cs Cs S S Cs S S Cs S S Cs Cs S S Cs S S Cs S S Cs Cs S S Cs S S Cs S S Cs Cs S S Cs S S Cs S S Cs Cu Al Cu Cu Al Cu Al Cu Al Al Cu Al Cu Cu Al Cu Al Cu Al Al Cu Al Cu Cu Al Cu Al Cu Al Al Cu Al Cu Cu Al Cu Al Cu Al Al Cu Al Cu Cu Al Cu Al Cu Al Al Cu Al Cu Cu Al Cu Al Cu Al Al Cu Al Cu Cu Al Cu Al Cu Al Al Cu Al Cu Cu Al Cu Al Cu Al Al Cu Al Cu Cu Al Cu Al Cu Al Al Cu Al Cu Cu Al Cu Al Cu Al Al Cu Al Cu Cu Al Cu Al Cu Al Al Cu Al Cu Cu Al Cu Al Cu Al Al Cu Al Cu Cu Al Cu Al Cu Al Al Cu Al Cu Cu Al Cu Al Cu Al Al Cu Al Cu Cu Al Cu Al Cu Al Al Cu Al Cu Cu Al Cu Al Cu Al Al", "substrate_atoms": 90, "positions_from_the_learned_potential_A": [[-13.04, 7.78, 6.81], [-9.72, 6.79, 6.85], [-10.87, 5.6, 8.1], [-9.91, 1.89, 8.66], [-13.25, 2.61, 9.06], [-11.41, 6.73, 9.77], [-8.05, 5.74, 9.93], [-7.18, 1.47, 10.69], [-8.52, 2.65, 11.79], [-11.86, 3.95, 12.08], [-10.65, 7.94, 12.93], [-7.31, 6.64, 13.23], [-8.64, 5.49, 14.34], [-7.68, 1.72, 15.01], [-11.0, 2.65, 15.33], [-9.23, 6.64, 15.97], [-12.55, 5.72, 16.29], [-11.59, 1.49, 16.96], [-12.92, 2.65, 18.07], [-9.58, 3.95, 18.37], [-8.37, 7.94, 19.22], [-11.71, 6.63, 19.53], [-12.99, 5.25, 20.43], [-12.33, 1.66, 21.62], [-9.05, 2.77, 21.42], [-7.14, 6.62, 22.0], [-10.48, 6.0, 22.72], [-9.01, 1.29, 22.87], [-11.2, 3.3, 25.03], [-7.42, 4.0, 24.19], [-6.36, 7.78, 6.81], [-3.03, 6.79, 6.85], [-4.19, 5.6, 8.1], [-3.22, 1.89, 8.66], [-6.56, 2.61, 9.06], [-4.72, 6.73, 9.77], [-1.37, 5.74, 9.93], [-0.49, 1.47, 10.69], [-1.84, 2.65, 11.79], [-5.18, 3.95, 12.08], [-3.97, 7.94, 12.93], [-0.62, 6.64, 13.23], [-1.95, 5.49, 14.34], [-1.0, 1.72, 15.01], [-4.31, 2.65, 15.33], [-2.54, 6.64, 15.97], [-5.86, 5.72, 16.29], [-4.91, 1.49, 16.96], [-6.24, 2.65, 18.07], [-2.89, 3.95, 18.37], [-1.68, 7.94, 19.22], [-4.93, 6.67, 19.55], [-6.23, 5.4, 20.58], [-5.78, 1.81, 21.48], [-2.37, 1.73, 22.18], [-0.47, 6.49, 21.88], [-3.95, 6.68, 22.93], [-1.42, 0.84, 23.79], [-4.25, 2.56, 25.08], [-1.33, 4.27, 24.07], [-19.73, 7.78, 6.81], [-16.4, 6.79, 6.85], [-17.56, 5.6, 8.1], [-16.59, 1.89, 8.66], [-19.93, 2.61, 9.06], [-18.09, 6.73, 9.77], [-14.74, 5.74, 9.93], [-13.86, 1.47, 10.69], [-15.21, 2.65, 11.79], [-18.55, 3.95, 12.08], [-17.34, 7.94, 12.93], [-13.99, 6.64, 13.23], [-15.32, 5.49, 14.34], [-14.37, 1.72, 15.01], [-17.69, 2.65, 15.33], [-15.91, 6.64, 15.97], [-19.23, 5.72, 16.29], [-18.28, 1.49, 16.96], [-19.61, 2.65, 18.07], [-16.26, 3.95, 18.37], [-15.05, 7.94, 19.22], [-18.32, 6.65, 19.46], [-19.7, 5.37, 20.33], [-18.92, 1.7, 21.5], [-15.71, 2.72, 21.4], [-13.8, 6.2, 22.07], [-17.3, 5.96, 22.85], [-15.78, 1.02, 22.59], [-18.52, 3.2, 25.51], [-14.77, 3.46, 24.48], [-14.6, 0.7, 39.27], [-17.12, 0.7, 38.72], [-15.8, 2.69, 38.43], [-8.37, 6.69, 38.2], [-13.34, 2.69, 38.57], [-10.98, 2.69, 37.98], [-9.69, 0.7, 37.61], [-12.35, 0.69, 37.38], [-14.85, 0.69, 36.9], [-16.82, 2.69, 36.26], [-9.47, 2.69, 35.98], [-12.23, 2.69, 35.78], [-10.83, 0.7, 35.12], [-13.39, 0.69, 34.92], [-8.4, 0.69, 35.0], [-16.03, 0.69, 34.75], [-14.67, 6.68, 34.18], [-17.35, 6.68, 33.85], [-9.95, 6.69, 33.63], [-11.89, 0.68, 32.9], [-14.51, 0.7, 32.68], [-17.19, 0.69, 32.35], [-15.83, 6.68, 31.75], [-8.41, 6.68, 31.61], [-13.43, 6.69, 31.59], [-11.02, 6.67, 31.46], [-9.64, 0.69, 30.8], [-12.33, 0.69, 30.51], [-15.01, 0.66, 30.27], [-16.96, 6.65, 29.57], [-9.52, 2.66, 29.32], [-12.14, 2.67, 28.93], [-10.87, 0.66, 28.23], [-13.46, 0.64, 28.24], [-8.46, 0.66, 28.03], [-16.03, 0.6, 28.12], [-14.71, 6.64, 27.39], [-17.34, 6.69, 27.13], [-9.87, 6.66, 26.88], [-12.33, 7.59, 26.36], [-4.57, 0.7, 39.27], [-7.1, 0.7, 38.72], [-5.77, 2.69, 38.43], [-18.4, 6.69, 38.2], [-3.31, 2.69, 38.57], [-0.95, 2.69, 37.98], [-19.72, 0.7, 37.61], [-2.32, 0.69, 37.38], [-4.82, 0.69, 36.9], [-6.79, 2.69, 36.26], [-19.49, 2.69, 35.98], [-2.2, 2.69, 35.78], [-0.8, 0.7, 35.12], [-3.36, 0.69, 34.92], [-18.43, 0.69, 35.0], [-6.0, 0.69, 34.75], [-4.64, 6.68, 34.18], [-7.32, 6.68, 33.85], [-19.97, 6.69, 33.63], [-1.86, 0.68, 32.9], [-4.48, 0.7, 32.68], [-7.16, 0.69, 32.35], [-5.79, 6.68, 31.75], [-18.45, 6.66, 31.59], [-3.4, 6.68, 31.6], [-0.99, 6.68, 31.47], [-19.69, 0.69, 30.79], [-2.32, 0.73, 30.47], [-4.93, 0.66, 30.23], [-6.91, 6.67, 29.57], [-19.59, 2.69, 29.2], [-2.25, 2.71, 28.86], [-0.86, 0.61, 28.25], [-3.43, 0.62, 28.12], [-18.47, 0.67, 28.14], [-6.04, 0.69, 28.11], [-4.86, 6.66, 27.41], [-7.36, 6.65, 27.15], [-19.82, 6.78, 26.79], [-2.35, 6.68, 26.62], [-14.6, 4.69, 39.27], [-17.12, 4.69, 38.72], [-15.8, 6.69, 38.43], [-8.37, 2.69, 38.2], [-13.34, 6.68, 38.57], [-10.98, 6.68, 37.98], [-9.69, 4.69, 37.61], [-12.35, 4.69, 37.38], [-14.85, 4.68, 36.9], [-16.82, 6.68, 36.26], [-9.47, 6.68, 35.98], [-12.23, 6.68, 35.78], [-10.83, 4.69, 35.12], [-13.39, 4.69, 34.92], [-8.4, 4.69, 35.0], [-16.03, 4.68, 34.75], [-14.67, 2.69, 34.18], [-17.35, 2.68, 33.85], [-9.95, 2.7, 33.63], [-11.89, 4.67, 32.9], [-14.51, 4.69, 32.68], [-17.19, 4.68, 32.35], [-15.84, 2.69, 31.71], [-8.41, 2.68, 31.61], [-13.45, 2.68, 31.54], [-11.04, 2.68, 31.45], [-9.62, 4.67, 30.85], [-12.37, 4.68, 30.53], [-15.01, 4.72, 30.26], [-17.09, 2.79, 29.56], [-9.48, 6.68, 29.35], [-12.15, 6.67, 29.06], [-10.79, 4.67, 28.54], [-13.46, 4.7, 28.27], [-8.44, 4.67, 28.06], [-16.09, 4.72, 28.09], [-14.76, 2.67, 28.07], [-17.14, 2.55, 27.16], [-9.96, 2.65, 26.84], [-11.9, 4.94, 26.4], [-4.57, 4.69, 39.27], [-7.1, 4.69, 38.72], [-5.77, 6.69, 38.43], [-18.4, 2.69, 38.2], [-3.31, 6.68, 38.57], [-0.95, 6.68, 37.98], [-19.72, 4.69, 37.61], [-2.32, 4.69, 37.38], [-4.82, 4.68, 36.9], [-6.79, 6.68, 36.26], [-19.49, 6.68, 35.98], [-2.2, 6.68, 35.78], [-0.8, 4.69, 35.12], [-3.36, 4.69, 34.92], [-18.43, 4.69, 35.0], [-6.0, 4.68, 34.75], [-4.64, 2.69, 34.18], [-7.32, 2.68, 33.85], [-19.97, 2.7, 33.63], [-1.86, 4.67, 32.9], [-4.48, 4.69, 32.68], [-7.16, 4.68, 32.35], [-5.79, 2.69, 31.74], [-18.47, 2.69, 31.58], [-3.4, 2.69, 31.56], [-0.99, 2.68, 31.43], [-19.68, 4.67, 30.77], [-2.31, 4.64, 30.49], [-4.94, 4.69, 30.24], [-6.89, 2.65, 29.58], [-19.53, 6.66, 29.31], [-2.11, 6.67, 29.18], [-0.83, 4.72, 28.24], [-3.43, 4.77, 28.15], [-18.51, 4.59, 27.56], [-6.02, 4.64, 28.09], [-4.71, 2.69, 27.28], [-7.41, 2.66, 27.25], [-0.24, 2.53, 26.82], [-2.46, 1.36, 25.81]], "relaxed_positions_A": [[-13.04, 7.78, 6.81], [-9.72, 6.79, 6.85], [-10.87, 5.6, 8.1], [-9.91, 1.89, 8.66], [-13.25, 2.61, 9.06], [-11.41, 6.73, 9.77], [-8.05, 5.74, 9.93], [-7.18, 1.47, 10.69], [-8.52, 2.65, 11.79], [-11.86, 3.95, 12.08], [-10.65, 7.94, 12.93], [-7.31, 6.64, 13.23], [-8.64, 5.49, 14.34], [-7.68, 1.72, 15.01], [-11.0, 2.65, 15.33], [-9.23, 6.64, 15.97], [-12.55, 5.72, 16.29], [-11.59, 1.49, 16.96], [-12.92, 2.65, 18.07], [-9.58, 3.95, 18.37], [-8.37, 7.94, 19.22], [-11.72, 6.61, 19.59], [-13.04, 5.31, 20.52], [-12.32, 1.68, 21.59], [-9.05, 2.76, 21.43], [-7.14, 6.63, 22.03], [-10.41, 5.95, 22.75], [-9.02, 1.28, 22.87], [-11.24, 3.28, 25.04], [-7.35, 3.94, 24.17], [-6.36, 7.78, 6.81], [-3.03, 6.79, 6.85], [-4.19, 5.6, 8.1], [-3.22, 1.89, 8.66], [-6.56, 2.61, 9.06], [-4.72, 6.73, 9.77], [-1.37, 5.74, 9.93], [-0.49, 1.47, 10.69], [-1.84, 2.65, 11.79], [-5.18, 3.95, 12.08], [-3.97, 7.94, 12.93], [-0.62, 6.64, 13.23], [-1.95, 5.49, 14.34], [-1.0, 1.72, 15.01], [-4.31, 2.65, 15.33], [-2.54, 6.64, 15.97], [-5.86, 5.72, 16.29], [-4.91, 1.49, 16.96], [-6.24, 2.65, 18.07], [-2.89, 3.95, 18.37], [-1.68, 7.94, 19.22], [-4.89, 6.64, 19.59], [-6.27, 5.42, 20.57], [-5.75, 1.8, 21.43], [-2.38, 1.62, 22.26], [-0.46, 6.47, 21.85], [-3.93, 6.62, 22.94], [-1.41, 0.77, 23.89], [-4.19, 2.57, 25.08], [-1.26, 4.21, 23.98], [-19.73, 7.78, 6.81], [-16.4, 6.79, 6.85], [-17.56, 5.6, 8.1], [-16.59, 1.89, 8.66], [-19.93, 2.61, 9.06], [-18.09, 6.73, 9.77], [-14.74, 5.74, 9.93], [-13.86, 1.47, 10.69], [-15.21, 2.65, 11.79], [-18.55, 3.95, 12.08], [-17.34, 7.94, 12.93], [-13.99, 6.64, 13.23], [-15.32, 5.49, 14.34], [-14.37, 1.72, 15.01], [-17.69, 2.65, 15.33], [-15.91, 6.64, 15.97], [-19.23, 5.72, 16.29], [-18.28, 1.49, 16.96], [-19.61, 2.65, 18.07], [-16.26, 3.95, 18.37], [-15.05, 7.94, 19.22], [-18.26, 6.64, 19.48], [-19.68, 5.36, 20.3], [-18.95, 1.69, 21.47], [-15.71, 2.71, 21.39], [-13.75, 6.24, 22.21], [-17.28, 5.93, 22.8], [-15.78, 0.99, 22.54], [-18.51, 3.2, 25.51], [-14.76, 3.45, 24.43], [-14.6, 0.7, 39.31], [-17.12, 0.7, 38.76], [-15.8, 2.7, 38.48], [-8.37, 6.69, 38.25], [-13.34, 2.7, 38.61], [-10.98, 2.7, 38.02], [-9.69, 0.7, 37.66], [-12.35, 0.7, 37.42], [-14.85, 0.7, 36.95], [-16.82, 2.69, 36.3], [-9.46, 2.7, 36.02], [-12.23, 2.7, 35.83], [-10.83, 0.7, 35.16], [-13.39, 0.7, 34.96], [-8.4, 0.7, 35.04], [-16.03, 0.7, 34.79], [-14.67, 6.69, 34.23], [-17.35, 6.68, 33.89], [-9.95, 6.7, 33.67], [-11.89, 0.68, 32.95], [-14.51, 0.7, 32.72], [-17.19, 0.7, 32.39], [-15.85, 6.69, 31.77], [-8.41, 6.69, 31.64], [-13.44, 6.69, 31.61], [-11.01, 6.68, 31.51], [-9.65, 0.69, 30.82], [-12.32, 0.7, 30.53], [-15.03, 0.67, 30.29], [-16.97, 6.66, 29.58], [-9.52, 2.65, 29.34], [-12.14, 2.68, 28.91], [-10.88, 0.67, 28.22], [-13.47, 0.64, 28.28], [-8.46, 0.68, 27.99], [-16.04, 0.62, 28.15], [-14.73, 6.65, 27.41], [-17.32, 6.71, 27.14], [-9.87, 6.66, 26.89], [-12.34, 7.6, 26.38], [-4.57, 0.7, 39.31], [-7.1, 0.7, 38.76], [-5.77, 2.7, 38.48], [-18.4, 6.69, 38.25], [-3.31, 2.7, 38.61], [-0.95, 2.7, 38.02], [-19.72, 0.7, 37.66], [-2.32, 0.7, 37.42], [-4.82, 0.7, 36.95], [-6.79, 2.69, 36.3], [-19.49, 2.7, 36.02], [-2.2, 2.7, 35.83], [-0.8, 0.7, 35.16], [-3.36, 0.7, 34.96], [-18.43, 0.7, 35.04], [-6.0, 0.7, 34.79], [-4.64, 6.69, 34.23], [-7.32, 6.68, 33.89], [-19.97, 6.7, 33.67], [-1.86, 0.68, 32.95], [-4.48, 0.7, 32.72], [-7.16, 0.7, 32.39], [-5.8, 6.69, 31.77], [-18.46, 6.67, 31.63], [-3.39, 6.68, 31.62], [-0.98, 6.68, 31.52], [-19.68, 0.69, 30.79], [-2.29, 0.76, 30.46], [-4.95, 0.68, 30.26], [-6.91, 6.68, 29.57], [-19.6, 2.69, 29.25], [-2.26, 2.71, 28.82], [-0.94, 0.6, 28.04], [-3.47, 0.61, 28.17], [-18.49, 0.67, 28.12], [-6.04, 0.7, 28.12], [-4.87, 6.67, 27.39], [-7.36, 6.67, 27.14], [-19.79, 6.75, 26.75], [-2.33, 6.58, 26.65], [-14.6, 4.7, 39.31], [-17.12, 4.7, 38.76], [-15.8, 6.69, 38.48], [-8.37, 2.7, 38.25], [-13.34, 6.69, 38.61], [-10.98, 6.69, 38.02], [-9.69, 4.69, 37.66], [-12.35, 4.69, 37.42], [-14.85, 4.69, 36.95], [-16.82, 6.69, 36.3], [-9.46, 6.69, 36.02], [-12.23, 6.69, 35.83], [-10.83, 4.7, 35.16], [-13.39, 4.69, 34.96], [-8.4, 4.69, 35.04], [-16.03, 4.69, 34.79], [-14.67, 2.7, 34.23], [-17.35, 2.69, 33.89], [-9.95, 2.71, 33.67], [-11.89, 4.67, 32.95], [-14.51, 4.69, 32.72], [-17.19, 4.69, 32.39], [-15.86, 2.69, 31.72], [-8.42, 2.68, 31.63], [-13.45, 2.69, 31.57], [-11.02, 2.69, 31.5], [-9.63, 4.68, 30.85], [-12.35, 4.68, 30.54], [-15.02, 4.72, 30.28], [-17.07, 2.77, 29.55], [-9.48, 6.7, 29.38], [-12.14, 6.68, 29.08], [-10.79, 4.68, 28.5], [-13.47, 4.71, 28.28], [-8.44, 4.68, 28.02], [-16.08, 4.72, 28.11], [-14.75, 2.67, 28.0], [-17.11, 2.54, 27.12], [-9.96, 2.68, 26.84], [-11.94, 4.93, 26.38], [-4.57, 4.7, 39.31], [-7.1, 4.7, 38.76], [-5.77, 6.69, 38.48], [-18.4, 2.7, 38.25], [-3.31, 6.69, 38.61], [-0.95, 6.69, 38.02], [-19.72, 4.69, 37.66], [-2.32, 4.69, 37.42], [-4.82, 4.69, 36.95], [-6.79, 6.69, 36.3], [-19.49, 6.69, 36.02], [-2.2, 6.69, 35.83], [-0.8, 4.7, 35.16], [-3.36, 4.69, 34.96], [-18.43, 4.69, 35.04], [-6.0, 4.69, 34.79], [-4.64, 2.7, 34.23], [-7.32, 2.69, 33.89], [-19.97, 2.71, 33.67], [-1.86, 4.67, 32.95], [-4.48, 4.69, 32.72], [-7.16, 4.69, 32.39], [-5.81, 2.69, 31.75], [-18.47, 2.7, 31.61], [-3.4, 2.68, 31.58], [-0.97, 2.69, 31.48], [-19.69, 4.69, 30.75], [-2.31, 4.64, 30.5], [-4.95, 4.7, 30.26], [-6.89, 2.67, 29.57], [-19.53, 6.67, 29.32], [-2.08, 6.67, 29.22], [-0.85, 4.72, 28.18], [-3.46, 4.79, 28.19], [-18.48, 4.6, 27.57], [-6.03, 4.66, 28.12], [-4.75, 2.7, 27.27], [-7.4, 2.67, 27.22], [-0.19, 2.58, 26.85], [-2.5, 1.3, 25.88]], "largest_force_eV_per_A": 0.021}, "notes_on_the_results": {"warnings": ["The joined cell has rearranged, moving an atom of S in Cs₂S₃ by 1.7 Å and an atom of Al in CuAl by 3.4 Å, and another search could end elsewhere.", "The crystals have begun to react or mix, and the values include that. These atoms have lost at least half of their shortest bonds to their own crystal, and are bonded to the other: 3 S of Cs₂S₃ (from S to Al) and 1 S of Cs₂S₃ (from S to Cu).", "Alone, the slab of CuAl has rearranged, moving an atom of Al by 1.7 Å. Its bare levels are that slab's, and the work is measured against it."]}, "run_times": ["structure search with the learned potential PET-MAD and D3 (250 atoms): 1,107 s on 16 vCPUs (AMD EPYC).", "r²SCAN+rVV10 potentials and edges of a bulk crystal in our DFT code (10 atoms): 7 s on 16 vCPUs (AMD EPYC).", "HSE06 band edges of a bulk crystal in our DFT code (10 atoms): 14 s on 16 vCPUs (AMD EPYC).", "r²SCAN+rVV10 relaxation of a slab in our DFT code, 7 runs (90 to 250 atoms): 131 to 2,796 s each on 16 vCPUs (Intel Xeon).", "r²SCAN+rVV10 single point of a slab in our DFT code, 3 runs (250 atoms): 303 to 741 s each on 60 vCPUs (AMD EPYC, Intel Xeon).", "r²SCAN+rVV10 single point of a slab in our DFT code, 4 runs (90 to 160 atoms): 87 to 527 s each on 16 vCPUs (Intel Xeon)."]}